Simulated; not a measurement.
{"formula": "Rb2CoTe3O12", "space_group": "R-3m", "property": "magnetic ground state among collinear orders", "method": {"name": "r²SCAN", "program": "dft", "known_error": "On insulators without a U in our tests, it told rightly whether a magnet has a net moment or is an antiferromagnet in 124 of 135, missed measured ordered moments by 0.4 μB on average, and gave an order to 9 of 22 that really have none. Its competing phases and elements may have used any of our builds. Put on one zero, their energies agreed within 0.13 meV per atom in nine of ten, but about one magnetic run in fifty ended in another state."}, "notes": ["The moments are spins alone, and a site's is that within a sphere whose radius is about 0.4 of its atom's shortest bond.", "A label such as O1 counts that element's sites, in the structure's order.", "The values with spin–orbit coupling rest on a further run, with no atom moved and the spins started along c. All the others leave it out."], "caution": "Some of these results are doubtful; see the notes after them.", "structure": {"cell": {"a": 7.15, "c": 16.836}, "sites": [["Rb", "6c", 0, 0, 0.3694], ["Co", "3a", 0, 0, 0], ["Te", "9d", 0.5, 0, 0.5], ["O", "18h", 0.1277, 0.8723, 0.9414], ["O", "18h", 0.1314, 0.8686, 0.1957]], "relaxed_in": "r²SCAN", "starting_structure": "a guess, made by putting other elements into another crystal's structure, and relaxing or resizing it with learned potentials"}, "values": {"magnetic_order": "antiferromagnetic", "kind_of_order_is_decided_in_this_method": true, "net_moment_μB_per_formula_unit": 0.0, "site_moments_μB": {"Co": [0.8, -0.8], "O1": [0.05, -0.05, 0.0]}, "with_spin_orbit": {"sizes_of_spin_moments_μB": {"Co": 0.8}}, "without_it_on_the_same_k_points": {"sizes_of_spin_moments_μB": {"Co": 0.8}}, "list_of_orders": [{"order": "the ground state's order (spins opposed in all of the Co–Co pairs at 6.94 Å and none at 6.98 Å)", "energy_meV_per_magnetic_atom": -3.1}, {"order": "spins opposed in all of the Co–Co pairs at 6.94 Å and half at 6.98 Å", "energy_meV_per_magnetic_atom": -2.7}, {"order": "spins opposed in all of the Co–Co pairs at 6.94 Å and all at 6.98 Å", "energy_meV_per_magnetic_atom": -2.3}, {"order": "parallel spins", "energy_meV_per_magnetic_atom": 0}]}, "ground_state": {"method": "r²SCAN", "program": "dft", "energy_above_hull_meV_per_atom": 0}, "notes_on_the_results": {"notes": ["By their coarse meshes of k-points, the list's energies can be several meV off.", "Spins are opposed in 1/3 of the Co–Co pairs at 6.97 Å and in 2/3 at 7.15 Å. The spins form alternating (101) layers, 5.8 Å apart. With its spins parallel, the net moment is 1.00 μB per formula unit, which counts the spin outside the spheres too.", "This is the lowest state found from 24 collinear starts. The list's distances and energies, per Co, are from rougher runs with fewer k-points, on one structure close to the final one. With the two compared states relaxed and with the full k-points, this state lies 3.0 meV per Co below parallel spins. The list leaves out further states.", "Parallel spins gain 114 meV per Co on leaving the crystal's symmetry, under which the electrons share a degenerate level's orbitals equally. That comes from filling some of those orbitals rather than others, together with the distortion, and mostly from the filling if the atoms hardly move. The comparison of the orders allows for it.", "In its magnetic order, a distortion strains the crystal by up to 0.4% and shifts atoms by up to 0.02 Å, which is averaged out in the structure that is given. Before that averaging, Co has 6 O (2 at 1.84 and 4 at 1.88 Å).", "Without a U, the gap in r²SCAN of a compound with moments on an open d shell can be several times too narrow."]}}